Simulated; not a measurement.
{"material": "amorphous Ge₂₉Si₉Te₆₂", "family": "chalcogenide glasses", "design": {"Ge": 29, "As": 0, "Sb": 0, "Si": 9, "Ga": 0, "chalcogens": {"Te": 100}}, "nominal_atomic_percent": {"Ge": 29, "Si": 9, "Te": 62.0}, "method": "One small cell of this glass, which a learned potential quenched from the melt. r²SCAN-D3 in the DFT code relaxed the atoms without spin, in a cell whose volume the potential had set, and HSE06 was run on the result. A gap lies between a cell's highest filled and lowest empty levels at Γ. The gap without tail states leaves about four orbitals per hundred atoms out of each band. The formation energy is from the elements' crystals, with no correction. The quench is many orders of magnitude faster than any real melt's, and the glass has no hydrogen or pores, so a deposited film may be denser or lighter. This composition may crystallise or unmix when it is really melted. In tests r²SCAN-D3 lowered the potential's resting cells by 20 to 75 meV/atom, so the potential's structures are approximate.", "check_against_measurements": "None of these values has been checked against measurements.", "atoms_in_the_cell": {"Ge": 23, "Si": 7, "Te": 49}, "shows_crystalline_order": false, "formation_energy_ev_per_atom": 0.027, "r2scan_gap_ev": 0.398, "r2scan_gap_without_tail_states_ev": 0.992, "hse06_gap_ev": 0.596, "hse06_gap_without_tail_states_ev": 1.308, "relaxation": {"converged": true, "steps": 10, "energy_change_ev": -2.067, "largest_force_left_ev_per_angstrom": 0.051}, "structure_from_the_learned_potential": {"cubic_cell_side_angstrom": 13.899, "positions_angstrom": {"Ge": [[2.59, 10.245, 2.393], [2.168, 3.66, 4.36], [3.424, 9.224, 12.801], [11.338, 5.28, 12.246], [3.09, 13.042, 12.121], [12.509, 7.202, 8.689], [7.579, 4.609, 5.853], [6.335, 7.261, 8.144], [8.165, 1.562, 7.952], [13.617, 5.446, 1.663], [9.389, 3.769, 0.701], [13.415, 9.868, 11.64], [13.481, 10.908, 8.01], [2.003, 5.062, 7.963], [13.444, 6.129, 5.541], [4.612, 2.72, 7.211], [2.806, 2.757, 12.649], [5.49, 3.048, 1.126], [9.661, 1.622, 5.853], [13.211, 3.652, 12.086], [10.943, 1.832, 1.571], [5.578, 6.099, 13.182], [6.431, 10.518, 2.113]], "Si": [[3.418, 12.512, 2.003], [10.379, 1.42, 11.518], [1.614, 12.447, 5.105], [5.601, 12.617, 1.095], [7.763, 9.012, 5.383], [11.911, 13.2, 5.185], [0.593, 9.299, 1.297]], "Te": [[7.245, 4.899, 1.835], [12.062, 11.57, 10.067], [5.476, 3.379, 12.357], [10.951, 5.944, 0.886], [5.744, 0.547, 7.999], [9.175, 3.686, 11.835], [7.813, 6.863, 11.836], [13.011, 4.724, 8.07], [4.524, 9.29, 8.178], [1.36, 12.824, 7.589], [2.376, 6.169, 5.437], [8.612, 9.464, 1.152], [13.326, 3.888, 4.008], [9.762, 3.944, 4.576], [5.64, 3.107, 4.881], [12.815, 10.782, 0.188], [5.674, 12.691, 12.483], [2.147, 10.884, 10.947], [1.837, 13.646, 0.446], [2.014, 2.439, 7.044], [13.253, 7.934, 3.017], [4.14, 7.259, 11.151], [11.846, 10.805, 5.969], [6.531, 10.973, 8.926], [12.041, 1.16, 6.868], [9.703, 13.633, 4.024], [9.673, 8.554, 3.835], [1.305, 7.624, 13.47], [2.162, 9.988, 4.947], [10.907, 7.469, 6.614], [3.613, 13.752, 4.229], [6.708, 0.771, 2.025], [13.425, 2.589, 0.563], [10.35, 0.018, 13.608], [8.248, 4.162, 8.381], [4.599, 8.617, 1.825], [7.538, 9.56, 12.351], [1.539, 4.786, 11.368], [0.806, 8.574, 8.361], [12.668, 1.662, 10.517], [13.767, 13.359, 3.49], [3.089, 4.059, 1.658], [4.712, 4.788, 8.814], [2.66, 1.068, 10.48], [8.991, 0.017, 9.934], [8.616, 9.28, 7.817], [11.339, 7.625, 10.991], [6.506, 11.068, 4.69], [6.239, 6.96, 5.373]]}}, "structure_relaxed_by_dft": {"cubic_cell_side_angstrom": 13.899, "positions_angstrom": {"Ge": [[2.601, 10.298, 2.523], [2.416, 3.784, 4.195], [3.593, 9.453, 12.796], [11.399, 5.208, 11.964], [3.172, 13.081, 12.169], [12.417, 7.239, 8.544], [7.669, 4.516, 5.681], [6.745, 6.784, 8.437], [8.166, 1.618, 7.741], [13.647, 5.446, 1.618], [9.554, 3.642, 0.667], [13.807, 9.678, 11.69], [13.366, 10.949, 8.077], [1.906, 5.262, 8.01], [13.549, 6.298, 5.357], [4.564, 2.903, 7.302], [2.731, 2.765, 12.545], [5.418, 3.097, 1.088], [9.729, 1.541, 5.717], [13.23, 3.493, 11.962], [10.972, 1.524, 1.399], [5.537, 6.109, 13.159], [6.391, 10.654, 2.383]], "Si": [[3.339, 12.595, 2.108], [10.294, 1.309, 11.303], [1.515, 12.438, 5.083], [5.556, 12.727, 1.349], [7.842, 9.03, 5.603], [11.823, 12.988, 5.137], [0.666, 9.331, 1.372]], "Te": [[7.348, 4.856, 1.576], [12.041, 11.286, 10.249], [5.42, 3.402, 12.308], [10.991, 5.923, 0.617], [5.736, 0.772, 8.162], [9.17, 3.646, 11.766], [7.728, 6.958, 11.81], [12.926, 4.786, 7.923], [4.656, 8.643, 8.677], [1.121, 12.943, 7.551], [2.367, 6.264, 5.325], [8.585, 9.915, 1.176], [13.353, 3.973, 3.929], [9.879, 3.847, 4.393], [5.346, 3.383, 4.865], [12.986, 10.809, 0.103], [5.746, 12.811, 12.742], [2.361, 10.987, 10.854], [1.905, 13.782, 0.445], [1.981, 2.649, 7.295], [13.15, 7.978, 2.979], [3.855, 7.325, 11.158], [11.804, 10.655, 6.045], [6.359, 10.81, 8.856], [12.063, 0.998, 6.772], [9.542, 13.371, 4.132], [9.696, 8.467, 4.015], [1.602, 7.69, 13.663], [2.158, 10.025, 5.061], [10.581, 7.183, 6.538], [3.485, 13.832, 4.308], [6.637, 0.925, 2.226], [13.316, 2.593, 0.49], [9.973, 13.857, 13.368], [8.61, 4.15, 8.204], [4.647, 8.744, 1.972], [7.296, 9.605, 12.538], [1.455, 4.78, 11.253], [0.724, 8.599, 8.258], [12.637, 1.504, 10.445], [13.611, 13.094, 3.388], [3.212, 4.512, 1.612], [4.814, 4.844, 9.003], [2.73, 1.03, 10.443], [9.089, 13.855, 9.554], [8.681, 9.347, 7.992], [11.342, 7.64, 10.898], [6.375, 10.98, 5.006], [6.391, 6.889, 5.646]]}}, "run_times": ["a learned potential's quench at 0.5 K/ps in LAMMPS, 4 melts to a run, 4 runs (400 atoms): 5,611 to 7,897 s each on 4 vCPUs (AMD EPYC).", "a learned potential's quench of 6 small cells in LAMMPS (79 atoms): 275 s on 4 vCPUs (AMD EPYC).", "r²SCAN-D3 relaxation, 6 runs (79 atoms): 89 to 271 s each on 16 vCPUs (AMD EPYC).", "r²SCAN-D3 single point, 6 runs (79 atoms): 9 to 18 s each on 16 vCPUs (AMD EPYC).", "HSE06 single point, 6 runs (79 atoms): 29 to 42 s each on 16 vCPUs (AMD EPYC)."]}